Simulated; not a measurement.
{"title": "A molecule breaks one of a surface atom's bonds (the etchant: HCl; the proton's relay: none; the surface: β-Si₃N₄(0001) with 6.0 NH₂ and 6.0 NH per nm²; the site: 1; the bond: to *NH (a back bond); the atom's end groups: Cl; the atom's bonds to the solid: 3)", "sort": "a molecule breaks one of a surface atom's bonds", "series": [{"series": "A molecule breaks one of a surface atom's bonds (the proton's relay: none; the surface: β-Si₃N₄(0001) with 6.0 NH₂ and 6.0 NH per nm²; the site: 1; the bond: to *NH (a back bond); the atom's end groups: Cl; the atom's bonds to the solid: 3)", "what_changes": "the etchant", "here": "HCl"}, {"series": "A molecule breaks one of a surface atom's bonds (the etchant: HCl; the surface: β-Si₃N₄(0001) with 6.0 NH₂ and 6.0 NH per nm²; the site: 1; the bond: to *NH (a back bond); the atom's end groups: Cl; the atom's bonds to the solid: 3)", "what_changes": "the proton's relay", "here": "none"}, {"series": "A molecule breaks one of a surface atom's bonds (the etchant: HCl; the proton's relay: none; the surface: β-Si₃N₄(0001) with 6.0 NH₂ and 6.0 NH per nm²; the site: 1; the atom's end groups: Cl; the atom's bonds to the solid: 3; the kind of bond: one to the solid)", "what_changes": "the bond", "here": "to *NH (a back bond)"}, {"series": "A molecule breaks one of a surface atom's bonds (the etchant: HCl; the proton's relay: none; the surface: β-Si₃N₄(0001) with 6.0 NH₂ and 6.0 NH per nm²; the site: 1; the bond: to *NH (a back bond); the atom's bonds to the solid: 3)", "what_changes": "the atom's end groups", "here": "Cl"}, {"series": "A molecule breaks one of a surface atom's bonds (the etchant: HCl; the proton's relay: none; the atom's end groups: Cl; the atom's bonds to the solid: 3; the kind of bond: one to the solid)", "what_changes": "the surface and its site, and where an atom has unlike bonds the one that breaks", "here": "β-Si₃N₄(0001) with 6.0 NH₂ and 6.0 NH per nm²; site 1; (*N)₂(*NH)SiCl; bond to *NH (a back bond)"}, {"series": "A molecule breaks one of a surface atom's bonds (the etchant: HCl; the proton's relay: none; the surface: β-Si₃N₄(0001) with 6.0 NH₂ and 6.0 NH per nm²; the site: 1; the atom's end groups at first: Cl; the kind of bond: one to the solid; the earlier steps' gas: HCl)", "what_changes": "the number of earlier steps on that atom, and where an atom has unlike bonds the one that breaks", "here": "0, (*N)₂(*NH)SiCl, bond to *NH (a back bond)"}, {"series": "A molecule breaks one of a surface atom's bonds (the etchant: HX; the proton's relay: none; the surface: β-Si₃N₄(0001) with 6.0 NH₂ and 6.0 NH per nm²; the site: 1; the bond: to *NH (a back bond); the atom's end groups: X; the atom's bonds to the solid: 3)", "what_changes": "the halogen X", "here": "Cl"}], "method": "The structures were to be converged with r²SCAN+rVV10 on a slab, in VASP 6.6.1, after any search for them with a learned potential.", "no_result": "The search with the potential found no path. Nor did the potential find a product that holds together.", "run_times": ["r²SCAN+rVV10 relaxation in VASP, with the learned potential PET-MAD choosing the steps (157 atoms): 665 s on 16 vCPUs (AMD EPYC).", "r²SCAN+rVV10 single point in VASP, after a rough start in RPBE, 2 runs (157 atoms): 290 to 310 s each on 32 vCPUs (AMD EPYC).", "search for the lowest product with the learned potential PET-MAD and D3(BJ), 2 runs (159 atoms): 622 to 628 s each on 16 vCPUs (AMD EPYC).", "search for the step's paths with the learned potential PET-MAD and D3(BJ) (159 atoms): 11,654 s on 16 vCPUs (AMD EPYC).", "starts for a second search with the learned potential PET-MAD and D3(BJ) (159 atoms): 389 s on 8 vCPUs (AMD EPYC).", "searches for saddles and their ends with a learned potential, and not DFT (159 atoms): 67 s on one shared H100.", "r²SCAN+rVV10 relaxation in VASP, with the learned potential PET-MAD choosing the steps (157 atoms): 459 s on 32 vCPUs (AMD EPYC).", "r²SCAN+rVV10 relaxation of a molecule in VASP, with the learned potential PET-MAD choosing the steps (2 atoms): 57 s on 8 vCPUs (AMD EPYC).", "r²SCAN+rVV10 single point of a molecule in VASP, after a rough start in RPBE (2 atoms): 91 s on 8 vCPUs (AMD EPYC)."]}